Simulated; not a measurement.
{"property": "nucleation of a metal on a surface: a small cluster, flat against heaped", "metal": "Mn", "atoms": 4, "substrate": "bare RuO₂(110)", "series": ["Mn clusters on bare RuO₂(110), by the number of atoms", "Clusters of 4 atoms on bare RuO₂(110), by the metal", "Clusters of 4 Mn atoms, by the substrate"], "slab": "The slab was cut from the bulk crystal, with 3 trilayers. The lowest is held at the bulk's places. Its cell has 108 atoms. This slab's lowest state is magnetic in r²SCAN+rVV10, and more weakly so in RPBE, which wasn't checked against a measurement.", "method": "Plane-wave PAW DFT, with a dipole correction, a 3×3 k-mesh and 0.15 eV of Gaussian smearing, from which the energies are extrapolated to none. PBEsol (cutoff 510 eV) chose the structures. r²SCAN+rVV10 (570 eV) and RPBE (510 eV) relaxed those again wherever they give a value, with no wider search. All are on r²SCAN+rVV10's lattice. In the DFT code each final energy had a search for lower electronic states with collinear spins, which doesn't try every magnetic order. There is no spin–orbit, zero-point or thermal term, and no vibrations were calculated. The free atom is in each method's lowest state, which needn't be the real atom's.", "search": "The learned potentials PET-MAD-S v1.6.0 and PET-OMat-S v1.0.0 (with D3) and a third one relaxed 466 random, grown and altered starts, and any that split or came within 4.3 Å of its periodic image was dropped. PBEsol at 450 eV on a 2×2 k-mesh shifted off Γ began to relax 22 of their low structures, and went on with 9, of which 3 had the full settings. A potential also chose some of the relaxations' steps, but every structure here ends on DFT's own forces (at most 0.06 eV/Å, or 0.08 in the other relaxed methods).", "definitions": "A cluster is heaped if an atom sits on top of others, or stands over 1.2 Å above one and clearly further from the slab, so an upright one counts. Any other is called flat, and can be tilted, puckered or even three-dimensional. Either may be a saddle. One under which a bond of the slab has parted counts apart, as reacted. Reactions, alloying and defects weren't searched for. But for their difference, the energies are of the lower of flat and heaped, and a positive binding is a gain.", "known_errors": "This method missed our own marks against measurements. In r²SCAN+rVV10, dimers' binding on metals had a median error of 47% (0.09 eV; always guessing the measured median gives 34%), too strong in 6 of 14, with the right sign in 10 of 11 changes over 0.1 eV. Lone atoms' binding, nearly all on metals, had a median error of 26% (0.53 eV; always guessing the measured median gives 15%), too strong in 21 of 26, with the right sign in 48 of 62 changes over 0.1 eV. Whether the flat cluster of six is the lower gave the observed wetting in 50 of 59 pairs, and wrongly said 'wets' in 9 and 'does not wet' in 0, while guessing that metals alone are wetted gets 50. No nitride, silica or passivated face was among these. A search of twice the effort from another seed, on 25 random pairs of this sort, ended over 0.1 eV lower for 8 of 129 structures and as much higher for 1 (by at most 1.2 eV, or 11% of that one's binding against free atoms). It found 6 forms that the first hadn't, and missed 3. With a denser mesh (and a metal one layer thicker) or a wider sheet, the binding per atom of 12 clusters of four against free atoms moved by at most 0.09 eV (2%). Heaped less flat moved by at most 0.11 eV (10% of its mean size), but for one case whose new search missed the lowest heap, by 2.0 eV.", "doubts": ["Some of these results are doubtful; see the notes after them."], "energies_eV": {"heaped less flat, for the whole cluster (positive if flat is lower)": {"PBEsol": 1.04, "r²SCAN+rVV10": 1.82, "RPBE": 1.1}, "binding per atom, against lone adatoms": {"PBEsol": 0.15, "r²SCAN+rVV10": -0.01, "RPBE": -0.12}, "binding of the last atom, against a lone adatom": {"PBEsol": 0.22, "r²SCAN+rVV10": 0.15, "RPBE": -0.11}, "binding per atom, against free atoms": {"PBEsol": 4.12, "r²SCAN+rVV10": 3.9, "RPBE": 3.04}, "binding against two clusters, of 2 and 2 atoms": {"PBEsol": 0.17, "RPBE": 0.21}}, "agreement_on_the_sign": {"heaped less flat, for the whole cluster (positive if flat is lower)": "all 3 methods agree", "binding per atom, against lone adatoms": "the methods disagree"}, "reacted_over_the_lowest_intact_in_PBEsol_eV": -1.21, "structures_in_PBEsol": {"surface_cell_ang": [[11.25, 0.0], [-4.16, 10.45]], "flat": {"shape": "planar", "raised_atoms": 0, "distances_between_neighbours_ang": [2.96, 2.96, 3.2, 3.2], "each_atom's_nearest_in_the_slab_ang": ["O 1.89, O 2.00, O 2.03", "O 1.89, O 2.00, O 2.03", "O 1.89, O 2.00, O 2.03", "O 1.89, O 2.00, O 2.03"], "heights_over_the_clean_slab's_highest_atom_but_H_ang": [0.5, 0.5, 0.5, 0.5], "largest_move_of_a_slab_atom_but_H_ang": 0.6, "bader_charge_e": 4.03, "atoms'_Hirshfeld_moments_muB": [3.6, 3.6, -3.6, -3.6], "moment_of_the_cell_muB": 3.6, "work_function_eV": 4.56, "binding_within_the_cluster_lifted_off_and_frozen_eV": 3.17, "binding_of_that_frozen_cluster_to_the_slab_eV": 13.3, "distance_to_its_periodic_image_ang": 7.0, "atoms_from_its_middle_ang": ["Mn 2.15 0.32 0.00", "Mn -2.15 -0.32 0.00", "Mn -0.49 2.12 0.00", "Mn 0.49 -2.12 0.00"], "nearest_slab_atoms_ang": ["O -1.99 -0.13 -1.87", "O 1.98 0.13 -1.87", "O -0.61 1.89 -1.87", "O 0.61 -1.89 -1.87", "O 1.50 2.20 -0.16", "O -1.50 -2.20 -0.17", "O 0.87 -4.07 -0.39", "O -0.87 4.07 -0.39", "O 4.11 0.70 -0.39", "O -4.11 -0.70 -0.39", "Ru 0.53 3.53 -1.70", "Ru -0.53 -3.52 -1.71", "Ru -3.08 -1.79 -1.71", "Ru 3.08 1.79 -1.71", "Ru -2.63 1.79 -1.73", "Ru 2.63 -1.79 -1.73", "Ru 0.00 0.00 -1.79"]}, "heaped": {"shape": "three-dimensional", "raised_atoms": 1, "distances_between_neighbours_ang": [2.3, 2.41, 2.42, 2.6, 2.94], "each_atom's_nearest_in_the_slab_ang": ["Ru 3.18, O 3.52", "O 1.90, O 2.02, O 2.03", "O 1.83, O 1.86", "O 1.78, O 1.88"], "heights_over_the_clean_slab's_highest_atom_but_H_ang": [1.88, 0.48, 0.36, 0.43], "largest_move_of_a_slab_atom_but_H_ang": 0.37, "bader_charge_e": 2.63, "atoms'_Hirshfeld_moments_muB": [-3.6, 3.3, 2.3, 2.8], "moment_of_the_cell_muB": 7.4, "work_function_eV": 4.44, "binding_within_the_cluster_lifted_off_and_frozen_eV": 4.64, "binding_of_that_frozen_cluster_to_the_slab_eV": 10.79, "distance_to_its_periodic_image_ang": 7.9, "atoms_from_its_middle_ang": ["Mn 0.30 0.03 1.09", "Mn 0.64 1.97 -0.31", "Mn -1.42 -0.11 -0.43", "Mn 0.48 -1.89 -0.35"], "nearest_slab_atoms_ang": ["O -0.86 -3.04 -0.57", "O -0.95 -0.27 -2.19", "O -3.13 -0.81 -0.61", "O 1.68 -2.07 -1.79", "O 0.43 1.76 -2.19", "O 2.59 2.31 -0.69", "O 0.18 3.91 -0.68", "Ru -1.59 1.64 -2.09", "Ru 1.57 3.41 -2.02", "Ru 0.53 -3.76 -1.91", "Ru -2.03 -1.97 -1.93", "Ru 1.04 -0.13 -2.00", "O -3.53 1.48 -1.94", "O 1.84 -4.59 -0.78", "O -0.74 -2.85 -3.16"]}, "reacted": {"shape": "planar", "distances_between_neighbours_ang": [2.22, 2.5, 2.78, 2.92, 2.92], "each_atom's_nearest_in_the_slab_ang": ["O 1.78, O 1.83", "O 1.85, O 1.88, O 1.94", "O 1.88, O 1.88", "O 1.79, O 1.85, O 1.95"], "heights_over_the_clean_slab's_highest_atom_but_H_ang": [0.22, 0.53, 0.96, 0.61], "slab_bonds_parted": {"O–Ru": 3}, "largest_move_of_a_slab_atom_but_H_ang": 3.17, "bader_charge_e": 4.02, "atoms'_Hirshfeld_moments_muB": [2.1, -2.9, -2.9, 2.7], "moment_of_the_cell_muB": 3.2, "work_function_eV": 4.77, "distance_to_its_periodic_image_ang": 7.1, "atoms_from_its_middle_ang": ["Mn -0.28 2.08 -0.36", "Mn -1.45 -0.58 -0.05", "Mn 1.19 0.59 0.38", "Mn 0.54 -2.09 0.03"], "nearest_slab_atoms_ang": ["O -0.03 3.84 -0.36", "O 0.60 -3.87 0.24", "O 0.24 1.38 -1.97", "O -1.11 -0.62 -1.87", "O 0.07 -0.70 1.16", "O 2.42 1.77 -0.40", "O -3.20 -1.17 -0.44", "O 1.54 -2.42 -1.61", "Ru -1.82 1.29 -1.89", "Ru 1.39 3.01 -1.74", "Ru 0.90 -0.51 -1.82", "Ru -2.11 -2.35 -1.75", "Ru 0.36 -4.07 -1.62", "O -2.41 3.18 -1.72", "O 2.88 -0.44 -1.77", "O 0.09 3.89 -2.94", "Ru -1.28 4.76 -1.72", "O -3.71 1.15 -1.69"]}}, "lone_adatom": {"binding_against_the_free_atom_eV": {"PBEsol": 3.97, "r²SCAN+rVV10": 3.91, "RPBE": 3.15}, "in_PBEsol": {"each_atom's_nearest_in_the_slab_ang": ["O 1.84, O 1.84"], "heights_over_the_clean_slab's_highest_atom_but_H_ang": [1.19], "largest_move_of_a_slab_atom_but_H_ang": 0.2, "bader_charge_e": 1.1, "atoms'_Hirshfeld_moments_muB": [-4.3], "moment_of_the_cell_muB": 1.2, "work_function_eV": 4.57}}, "free_atom's_unpaired_electrons": {"PBEsol": 5.0, "r²SCAN+rVV10": 5.0, "RPBE": 5.0}, "clean_slab_in_PBEsol": {"work_function_eV": 5.39}, "other_runs": "Those of the lone adatom, the clean slab and the other references are in this pair's record of two atoms, and each smaller cluster's in its own.", "notes_on_the_results": {"doubts": ["With 3 and 4 Mn a reacted structure lies lower in PBEsol, so the intact ones that the energies use are only metastable.", "The clean slab is magnetic in PBEsol, r²SCAN+rVV10 and RPBE, which may be an artefact, and the energies there include whatever of that magnetism the metal quenches."]}, "run_times": ["relaxations with a learned potential, and not DFT, 4 runs (112 atoms): 2 to 29 s each on one shared H100.", "search for a cluster's structures on the learned potential PET-MAD-S v1.6.0 (112 atoms): 1,081 s on 8 vCPUs (AMD EPYC).", "search for a cluster's structures on the learned potential PET-OMat-S v1.0.0 (112 atoms): 519 s on 8 vCPUs (Intel Xeon).", "PBEsol points of a first look at a cluster, in the DFT code, 5 runs (112 atoms): 19 to 21 s each on one H100.", "PBEsol points of a first look at a cluster (first steps chosen on PET-MAD-S v1.6.0, corrected to them), in the DFT code, 12 runs (112 atoms): 30 to 70 s each on one H100.", "PBEsol points of a first look at a cluster (first steps chosen on PET-OMat-S v1.0.0, corrected to them), in the DFT code, 5 runs (112 atoms): 26 to 30 s each on one H100.", "PBEsol points that relax a cluster, in the DFT code, 3 runs (112 atoms): 32 to 64 s each on one H100.", "PBEsol points that relax a cluster (first steps chosen on PET-MAD-S v1.6.0, corrected to them), in the DFT code, 5 runs (112 atoms): 39 to 89 s each on one H100.", "PBEsol points that relax a cluster (first steps chosen on PET-OMat-S v1.0.0, corrected to them), in the DFT code (112 atoms): 32 s on one H100.", "PBEsol points that relax a cluster, with the search for lower states, in the DFT code (112 atoms): 58 s on one H100.", "PBEsol points that relax a cluster, with the search for lower states (first steps chosen on PET-MAD-S v1.6.0, corrected to them), in the DFT code, 2 runs (112 atoms): 53 to 69 s each on one H100.", "r²SCAN+rVV10 points that relax a cluster, with the search for lower states, in the DFT code (112 atoms): 117 s on one H100.", "RPBE points that relax a cluster, with the search for lower states, in the DFT code (112 atoms): 75 s on one H100.", "PBEsol single points of a cluster lifted off its slab, with the search for lower states, in the DFT code, 2 runs (4 atoms): 15 s each on one H100.", "r²SCAN+rVV10 points that relax a cluster, with the search for lower states (first steps chosen on PET-MAD-S v1.6.0, corrected to them), in the DFT code (112 atoms): 170 s on one H100.", "RPBE points that relax a cluster, with the search for lower states (first steps chosen on PET-MAD-S v1.6.0, corrected to them), in the DFT code (112 atoms): 132 s on one H100."]}